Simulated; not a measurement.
{"formula": "Ba2Mn2P2N", "space_group": "C2/m", "property": "plasma frequency and Fermi velocity", "method": {"name": "r²SCAN", "program": "The DFT code and BoltzTraP2 26.3.1", "known_error": "In our tests on 28 metals, its plasma frequencies missed the measured ones by 13% in the median and were mostly too high, most of all in the magnets Fe and FeSn, at 1.7 and 2.6 times the measured."}, "notes": ["BoltzTraP2 interpolated the bands from 551 irreducible k-points. The sums over the Fermi surface are at 300 K, without spin–orbit coupling. The plasma frequency is Drude's, unscreened. All electrons are taken to have one mean free path λ, which isn't calculated. Correlations that make electrons heavier are left out.", "These are the figures of the magnetic order that is given, and can change much with that order.", "The remaining notes are on the crystal's structure and ground state.", "r²SCAN can give a metal moments that are too large, or that the real one lacks, and can choose the wrong order."], "caution": "Some of these results are doubtful; see the notes after them.", "values": {"plasma_frequency_eV": 1.91, "rms_fermi_velocity_1e5_m_per_s": 3.38, "resistivity_times_mean_free_path_1e-16_ohm_m2": 46.6, "lowest_plasma_frequency_eV": 0.44, "highest_plasma_frequency_eV": 3.24, "resistivity_times_mean_free_path_along_best_axis_1e-16_ohm_m2": 16.3, "resistivity_times_mean_free_path_along_worst_axis_1e-16_ohm_m2": 809}, "structure": {"cell": {"a": 11.709, "b": 3.996, "c": 7.532, "beta": 122.07}, "sites": [["Ba", "4i", 0.4461, 0, 0.6933], ["Mn", "4i", 0.1809, 0, 0.0683], ["P", "4i", 0.1953, 0, 0.7544], ["N", "2a", 0, 0, 0]], "relaxed_in": "r²SCAN", "starting_structure": "a guess, made by putting other elements into a known structure and scaling its cell"}, "ground_state": {"method": "r²SCAN", "program": "dft", "energy_above_hull_meV_per_atom": 0, "magnetic_order": "antiferromagnetic"}, "notes_on_the_results": {"notes": ["The plasma frequency is 3.24 eV along b, 0.47 at 14° from the normal to the bc plane and 0.44 at 14° from c, with a root mean square of 1.91. On their own k-mesh, these sums have 0.26 states per eV and atom at the Fermi level.", "The resistivity times λ is 16.3 × 10⁻¹⁶ Ω m² along b, 611 at 15° from the normal to the ab plane and 809 at 15° from a, with a harmonic mean of 46.6.", "Its free electrons move almost only along one direction. Such a metal often opens a gap by a Peierls distortion, which needs a larger cell or less symmetry than the relaxation allows."]}, "run_times": {"this_property": ["r²SCAN single point with band energies, 5 runs (14 atoms, 405 k-points, spin-polarised): from 29 s (bands at 82 k-points) to 71 s (bands at 320 k-points) on 16 vCPUs (AMD EPYC), summing to 4.4 min.", "BoltzTraP2, band interpolation and Boltzmann transport, 3 runs (14 atoms, 10 bands): from 3 s (82 irreducible k-points) to 4 s (551 irreducible k-points) on 4 vCPUs (AMD EPYC), summing to 11 s.", "Together these used 71 vCPU-minutes."]}}